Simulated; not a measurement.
{"formula": "Y2Au5Al8Si2", "space_group": "Cmmm", "property": "plasma frequency and Fermi velocity", "method": {"name": "r²SCAN", "program": "The DFT code and BoltzTraP2 26.3.1", "known_error": "In our tests on 28 metals, its plasma frequencies missed the measured ones by 13% in the median and were mostly too high, most of all in the magnets Fe and FeSn, at 1.7 and 2.6 times the measured."}, "notes": ["BoltzTraP2 interpolated the bands from 2139 irreducible k-points. The sums over the Fermi surface are at 300 K, without spin–orbit coupling. The plasma frequency is Drude's, unscreened. All electrons are taken to have one mean free path λ, which isn't calculated. Correlations that make electrons heavier are left out."], "values": {"plasma_frequency_eV": 4.79, "rms_fermi_velocity_1e5_m_per_s": 6.99, "resistivity_times_mean_free_path_1e-16_ohm_m2": 16.3, "lowest_plasma_frequency_eV": 3.16, "highest_plasma_frequency_eV": 5.57, "resistivity_times_mean_free_path_along_best_axis_1e-16_ohm_m2": 12.8, "resistivity_times_mean_free_path_along_worst_axis_1e-16_ohm_m2": 31.5}, "structure": {"cell": {"a": 4.201, "b": 36.169, "c": 4.185}, "sites": [["Y", "4i", 0, 0.2032, 0], ["Au", "2c", 0.5, 0, 0.5], ["Au", "4i", 0, 0.084, 0], ["Au", "4j", 0, 0.3324, 0.5], ["Al", "4i", 0, 0.3737, 0], ["Al", "4i", 0, 0.4576, 0], ["Al", "4j", 0, 0.0422, 0.5], ["Al", "4j", 0, 0.1267, 0.5], ["Si", "4j", 0, 0.2659, 0.5]], "relaxed_in": "r²SCAN", "starting_structure": "a guess, made by putting other elements into another crystal's structure, and relaxing or resizing it with learned potentials"}, "ground_state": {"method": "r²SCAN", "program": "dft", "energy_above_hull_meV_per_atom": 1, "magnetic_order": "none"}, "notes_on_the_results": {"notes": ["The plasma frequency is 5.57 eV along c, 5.27 along a and 3.16 along b, with a root mean square of 4.79. On their own k-mesh, these sums have 0.34 states per eV and atom at the Fermi level.", "The resistivity times λ is 12.8 × 10⁻¹⁶ Ω m² along c, 13.5 along a and 31.5 along b, with a harmonic mean of 16.3."]}, "run_times": {"this_property": ["r²SCAN single point with band energies, 10 runs (17 atoms, 160 k-points): from 13 s (bands at 60 k-points) to 50 s (bands at 1,069 k-points) on 16 vCPUs, summing to 5.7 min.", "BoltzTraP2, band interpolation and Boltzmann transport, 5 runs (17 atoms, 8 bands): from 4 s (60 irreducible k-points) to 30 s (2,139 irreducible k-points) on 4 vCPUs (AMD EPYC), summing to 51 s.", "Together these used 94 vCPU-minutes."]}}